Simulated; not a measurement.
{"formula": "Ca5Sn2As", "space_group": "I4/mcm", "property": "orbital make-up of the electronic states", "method": {"name": "r²SCAN, with Löwdin's projections of the states", "program": "our DFT code", "known_error": "In our tests on 61 crystals, our DFT code and VASP agreed within 0.05 eV on a centre and 1 point on a share nine times in ten, but another choice of orbitals often changes a share by 10 to 60% of itself, and typically moves a centre by 0.1 eV, or by 0.3 for an early metal's d and 0.7 for a metal's p."}, "notes": ["Our DFT code projects the states on free atoms' orbitals, made orthogonal by Löwdin's method, and our own script averages over energy, so counts and shares are approximate.", "A shell's centre is the mean energy of the middle 80% of its filled states, over all its element's atoms, and its marks are the means around their 10% and 90% points. Its count includes its share of the bonds, so a formally empty shell has one too.", "Energies are from the valence-band top, and states are counted down to −17 eV. A shell may have gaps between its marks, so its centre is a mean and needn't be a level. Weight in a distant band can pull a mark far out, and the centre too.", "The shares of the highest filled and the lowest empty state are means over any states that are degenerate with them. Those within 0.3 eV can differ, since a flatter band nearby can outweigh that state.", "The rest of the states lies in shells that aren't named, such as most elements' outer s, or in no orbital, as between the atoms. At the lowest empty state it is so large that the named shells are a poor description. Most metals' empty p shells aren't projected on, so their neighbours' counts and shares take in part of that weight.", "The empty d shell of Ca is projected on for the shares, and not for the counts.", "The d shell of Ca is wide enough to take in part of the neighbours' states, so its weight in the filled states can be too high.", "These states are calculated without spin–orbit coupling, which would split Sn 5p.", "The remaining notes are on the crystal's structure and ground state.", "r²SCAN can choose the wrong magnetic order, or give one to a crystal that really has none."], "caution": "The crystal's structure or ground state is in some doubt; see the notes after the results.", "values": {"filled_shells": {"Sn 5s": {"electrons_per_atom": 1.6, "centre_eV": -7.05, "lower_mark_eV": -8.3, "upper_mark_eV": -4.4}, "Sn 5p": {"electrons_per_atom": 4.1, "centre_eV": -1.56, "lower_mark_eV": -3.5, "upper_mark_eV": -0.5}, "As 4s": {"electrons_per_atom": 1.8, "centre_eV": -10.13, "lower_mark_eV": -10.2, "upper_mark_eV": -9.3}, "As 4p": {"electrons_per_atom": 4.9, "centre_eV": -2.1, "lower_mark_eV": -3.0, "upper_mark_eV": -1.0}}, "shares_within_0.3_eV_of_the_valence_band_top_percent": {"Ca 3d": 47, "Sn 5p": 31, "As 4p": 6, "Sn 5s": 1, "the rest": 15}, "shares_within_0.3_eV_of_the_conduction_band_bottom_percent": {"Ca 3d": 56, "Sn 5p": 6, "As 4p": 2, "Sn 5s": 1, "As 4s": 1, "the rest": 34}, "shares_of_the_highest_filled_state_percent": {"Ca 3d": 56, "As 4p": 14, "Sn 5p": 6, "Sn 5s": 1, "the rest": 23}, "shares_of_the_lowest_empty_state_percent": {"Ca 3d": 34, "Sn 5p": 11, "As 4p": 5, "Sn 5s": 3, "As 4s": 3, "the rest": 44}}, "structure": {"cell": {"a": 8.028, "c": 14.777}, "sites": [["Ca", "4c", 0, 0, 0], ["Ca", "16l", 0.1701, 0.6701, 0.1486], ["Sn", "8h", 0.3731, 0.8731, 0], ["As", "4a", 0, 0, 0.25]], "relaxed_in": "r²SCAN", "starting_structure": "a guess, made by putting other elements into a known structure and scaling its cell"}, "ground_state": {"method": "r²SCAN", "program": "our DFT code", "energy_above_hull_meV_per_atom": 88, "magnetic_order": "antiferromagnetic"}, "notes_on_the_results": {"notes": ["The remaining notes are on the crystal's structure and ground state.", "Each spin is spread over several atoms or lies between them. The spin density's absolute value adds up to 0.90 μB per formula unit, and the moments within atomic spheres, without their signs, to 0.23. The state that counts as parallel spins has a net moment of 0.94 μB per formula unit.", "In r²SCAN, a gap as narrow as this crystal's is often half the real one, or less."]}, "run_times": {"this_property": ["Our DFT code, r²SCAN single point with density of states, 2 runs (32 atoms, 48 k-points, 196-point k-mesh for the density of states, spin-polarised): 4.0 to 14 min each on 16 vCPUs (Intel Xeon).", "Of these, the runs added for the analysis of the shells (methods run: r²SCAN) used 63 vCPU-minutes.", "A calculation may also rest on runs that weren't added for it."]}}